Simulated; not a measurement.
{"property": "segregation of a dopant, solute or vacancy to a planar fault", "host": "CdSe", "host_structure": "wurtzite", "fault": "I2 stacking fault on (0 0 0 1)", "guest": "Sb on a site of Se, at a charge of −1", "series": ["Guests on sites of Se at the I2 stacking fault on (0 0 0 1) in wurtzite CdSe"], "definition": "A segregation energy is that of the cell with the guest at a site, less that with it at the reference, 13.7 Å from the fault's middle. A negative one means that the fault binds the guest. The cell has a uniform background of opposite charge, and no free carriers. The record is for this charge alone, which needn't be the stable one. The fault is polar: in r²SCAN an electron's potential energy steps by −0.051 eV across it, as the height rises towards the cation face. So a negative guest lies 0.051 eV higher anywhere below the fault, until free carriers screen the step. Its energies are shifted to count from the crystal on the other side, with the repeated cell's own field taken out. Every method takes r²SCAN's step, so they agree more than they otherwise would. ", "method": "r²SCAN in VASP 6.6.1, with plane waves and PAW, in a fixed periodic cell of 192 sites, in which the faults lie 28 Å apart and the guest 15.1 Å from its images. The learned potential PET-MAD, which knows no charge, relaxed 20 starts, with the guest or its neighbours pushed off each site. r²SCAN relaxed every atom, from each ideal site, shaken and without symmetry. It took the PAW files Se, Cd and Sb_GW, and our own optimiser moved the atoms. Any Bader charges are critic2's, on VASP's grid, and any moments are within the PAW spheres. The plane waves had a cutoff of 350 eV, with Gaussian smearing of 0.01 eV, and energies are taken to zero width. The k-mesh was 2×2×1, shifted off Γ. Each final structure was run with and without spin, unless it had closed shells and a gap of over 0.4 eV, and the lower state kept. HSE06 and PBEsol repeated the main sites as single points on r²SCAN's structures, at 350 and 350 eV. The structures were scaled by 0.992 for PBEsol, which brings the pure host to that functional's own volume. HSE06 began from r²SCAN's spin, at the one k-point (¼, ¼, ¼) and with a coarser grid for the orbitals, and its energies add r²SCAN's change from those to its own mesh and grid. There is no spin–orbit coupling, and no vibration or temperature. Neighbours are listed out to 3.24 Å, or to 1.22 times the nearest one's distance if that is more. The clean fault's and the perfect crystal's values are from smaller cells, with their own meshes and cutoffs. VASP's warning BRMIX is harmless where it comes from starting a charged cell with neutral atoms' densities.", "known_errors": "No segregation energy has been checked against a measurement. Wider or longer cells moved ten guests' energies by 0.003 eV (3%) on average, and at most by 0.019. A search with about three times the starts, and harder shakes, changed one of 32 cases drawn at random by over 0.01 eV: an interstitial H, by 0.08. None of those guests had a lone pair. Any checks and tests that are quoted were made in another program, our DFT code, on like cells. On 33 cases in semiconductors, the two programs' segregation energies differed on average by 0.005 eV (2%) in r²SCAN and 0.004 (2%) in HSE06, and at most by 0.04 of 1.5 eV.", "segregation_energy_on_the_site_nearest_the_fault's_middle_eV": {"r2SCAN": 0.004, "HSE06": 0.005, "PBEsol": 0.007}, "agreement": "Every method is within 0.01 of zero.", "lowest_site_near_the_fault": {"height_ang": 3.1, "segregation_energy_eV": {"r2SCAN": -0.007, "HSE06": -0.009, "PBEsol": -0.006}}, "sites": [{"height_ang": -0.44, "segregation_energy_eV": {"r2SCAN": 0.004, "HSE06": 0.005, "PBEsol": 0.007}, "r2SCAN": {"without_the_guest": {"stacking": "cubic", "neighbours_ang": "4 Cd at 2.660"}, "neighbours_ang": "3 Cd at 2.698, 1 Cd at 2.704", "move_off_the_site_ang": 0.01, "bader_charge_e": -0.5, "gap_on_a_mesh_that_misses_the_band_edges_eV": 1.2}}, {"height_ang": 3.1, "segregation_energy_eV": {"r2SCAN": -0.007, "HSE06": -0.009, "PBEsol": -0.006}, "r2SCAN": {"without_the_guest": {"stacking": "cubic", "neighbours_ang": "4 Cd at 2.662"}, "neighbours_ang": "4 Cd at 2.701", "move_off_the_site_ang": 0.0, "bader_charge_e": -0.5, "gap_on_a_mesh_that_misses_the_band_edges_eV": 1.21}}, {"height_ang": -3.98, "segregation_energy_eV": {"r2SCAN": 0.036}, "r2SCAN": {"without_the_guest": {"stacking": "hexagonal", "neighbours_ang": "3 Cd at 2.658, 1 Cd at 2.664"}, "neighbours_ang": "3 Cd at 2.698, 1 Cd at 2.704", "move_off_the_site_ang": 0.02, "bader_charge_e": -0.5, "gap_on_a_mesh_that_misses_the_band_edges_eV": 1.16}}, {"height_ang": -11.07, "segregation_energy_eV": {"r2SCAN": 0.052}, "r2SCAN": {"without_the_guest": {"stacking": "hexagonal", "neighbours_ang": "4 Cd at 2.661"}, "neighbours_ang": "4 Cd at 2.700", "move_off_the_site_ang": 0.0, "bader_charge_e": -0.5, "gap_on_a_mesh_that_misses_the_band_edges_eV": 1.13}}, {"height_ang": 13.74, "role": "the reference", "stands_at_eV": 0.0, "r2SCAN": {"without_the_guest": {"stacking": "hexagonal", "neighbours_ang": "4 Cd at 2.661"}, "neighbours_ang": "3 Cd at 2.700, 1 Cd at 2.706", "move_off_the_site_ang": 0.0, "bader_charge_e": -0.5, "gap_on_a_mesh_that_misses_the_band_edges_eV": 1.14}}], "clean_fault_r2SCAN": {"energy_mJ_per_m2": 1.7, "expansion_along_the_normal_ang": 0.0, "volume_for_each_site_ang3": 29.0}, "perfect_crystal_r2SCAN": {"space_group": "P6_3mc (186)", "unstrained_cell_to_which_the_indices_refer": {"a_ang": 4.347, "b_ang": 4.347, "c_ang": 7.089, "alpha": 90.0, "beta": 90.0, "gamma": 120.0}, "bulk_modulus_at_fixed_shape_and_sites_GPa": 52, "unstrained_gap_on_its_own_denser_mesh_eV": 1.08}, "structures_r2SCAN": {"about": "The atoms are those nearest the guest, in Å from it, with z along the fault's normal.", "cell_ang": [[13.04, -7.529, 0.0], [0.0, 15.057, 0.0], [-2.173, -1.255, 28.355]], "at_a_height_of_-0.44_ang": ["Sb 0.000 0.000 0.000", "Cd 2.207 1.271 0.890", "Cd 0.000 -2.546 0.893", "Cd -2.206 1.273 0.892", "Cd 0.002 -0.002 -2.704", "Se -2.219 3.808 0.004", "Se 2.221 3.808 0.005", "Se 2.188 -3.827 0.005", "Se -4.408 0.017 0.004", "Se -2.187 -3.828 0.004", "Se 4.410 0.016 0.005", "Se 2.222 1.281 3.589", "Se -2.222 1.281 3.590", "Se 0.002 2.534 -3.613", "Se -0.001 -2.566 3.590", "Se -2.195 -1.270 -3.614", "Se 2.198 -1.270 -3.613"], "at_the_reference": ["Sb 0.000 0.000 0.000", "Cd -2.203 -1.271 0.905", "Cd 0.002 2.544 0.905", "Cd 2.204 -1.270 0.905", "Cd -0.001 -0.001 -2.706", "Cd 0.002 0.002 4.346", "Se -2.223 -3.805 0.009", "Se 2.225 -3.804 0.010", "Se -4.407 -0.023 0.009", "Se -2.183 3.829 0.010", "Se 2.185 3.830 0.009", "Se 4.410 -0.023 0.010", "Se -2.209 -1.274 3.603", "Se 2.213 -1.274 3.603", "Se 0.003 2.555 3.603", "Se 2.195 -1.268 -3.621", "Se 0.000 2.534 -3.621", "Se -2.195 -1.268 -3.622"]}, "run_times": ["r²SCAN relaxation of the perfect crystal, in VASP (4 atoms): 225 s on 16 vCPUs (AMD EPYC).", "r²SCAN relaxation of a fault, with single points of it and of the perfect crystal, in VASP, 2 runs (16 to 28 atoms): 248 to 739 s each on 32 vCPUs (AMD EPYC).", "a search of a guest's sites and forms on the learned potential PET-MAD (192 atoms): 121 s on 16 vCPUs (AMD EPYC).", "r²SCAN runs of the wide cell without a guest, in VASP, 2 runs (192 atoms): 1,273 to 6,526 s each on 32 vCPUs (AMD EPYC, Intel Xeon).", "r²SCAN relaxation and single point of a guest at one site, in VASP, 5 runs (192 atoms): 3,077 to 7,645 s each on 32 vCPUs (AMD EPYC).", "HSE06 single points on r²SCAN's structures, in VASP, 3 runs (192 atoms): 9,173 to 12,255 s each on 32 vCPUs (AMD EPYC, Intel Xeon).", "PBEsol search for the perfect crystal's volume, in VASP (4 atoms): 29 s on 16 vCPUs (Intel Xeon).", "PBEsol single points on r²SCAN's structures, in VASP, 3 runs (192 atoms): 779 to 1,030 s each on 32 vCPUs (AMD EPYC)."]}